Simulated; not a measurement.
{"formula": "Sc6CrO12", "space_group": "R-3", "property": "lattice thermal conductivity", "of": {"temperature_K": 300}, "method": {"name": "harmonic phonons by finite displacements in r²SCAN", "program": "Our DFT code for the forces and phonopy 4.13 for the interpolation, with our own scripts for the force constants and sums", "known_error": "In our tests of r²SCAN, 11 of 136 crystals with a measured structure had an imaginary mode, and in 7 crystals whose lowest mode was at 20i to 73i cm⁻¹, VASP's lay within 9 cm⁻¹ of it."}, "notes": ["Wavevectors q are in the reciprocal axes of the conventional cell."], "values": {"conductivity_W_per_m_K": null}, "structure": {"cell": {"a": 9.105, "c": 8.683}, "sites": [["Sc", "18f", 0.0392, 0.2549, 0.6417], ["Cr", "3a", 0, 0, 0], ["O", "18f", 0.0321, 0.1821, 0.8837], ["O", "18f", 0.0272, 0.2198, 0.3967]], "relaxed_in": "r²SCAN", "starting_structure": "a guess, made by putting other elements into a known structure and scaling its cell"}, "ground_state": {"method": "r²SCAN", "program": "our DFT code", "energy_above_hull_meV_per_atom": 89, "magnetic_order": "none"}, "notes_on_the_results": {"notes": ["No conductivity was calculated, since the Boltzmann equation needs every phonon to be real.", "There are imaginary modes at 4 of the 4 wavevectors that were calculated. The lowest calculated mode is 144i cm⁻¹ at q = (1/2, 0, 1/2). It has 48% of its kinetic energy on Sc, 28% on O and 24% on Cr, and moves the atoms mostly perpendicular to c. So the crystal would distort at 0 K, unless zero-point motion prevents it. Heat can make such a structure stable, which harmonic phonons can't show.", "The remaining notes are on the crystal's structure and ground state.", "At its size, the gap in r²SCAN is typically 20 to 40% too narrow, by our tests, and can be under half the real one."]}, "run_times": {"this_property": ["Our DFT code, r²SCAN single point (19 atoms, 128 k-points): 20 s on 4 vCPUs (Intel Xeon).", "Our DFT code, r²SCAN single point, 91 runs: from 15 s (19 atoms, 128 k-points) to 59 s (38 atoms, 64 k-points) on 16 vCPUs, summing to 51 min.", "Our DFT code, r²SCAN DFPT permittivity and Born charges with their ground state (19 atoms, 5×5×5 k-mesh, further k-points of its own for the field's response): 34 s on 16 vCPUs (Intel Xeon).", "phonopy, phonon spectrum and thermal properties from given force constants (19 atoms): 5 s on 4 vCPUs (AMD EPYC).", "phonopy, phonon density of states from given force constants (19 atoms): 3 s on 4 vCPUs (AMD EPYC).", "Together these used 14 vCPU-hours."]}}